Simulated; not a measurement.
{"formula": "Ca5Sb2", "space_group": "C2/c", "property": "Bader charges", "method": {"name": "r²SCAN+rVV10, with Bader's analysis of the density", "program": "our DFT code", "known_error": "In our tests on over 100 crystals, our DFT code's and VASP's mean charges of an element differed by 0.01 e in the median, and by about 0.3 e at most, in perchlorates, where our DFT code's match a calculation with all the electrons."}, "notes": ["Sites are numbered by element in the order of the structure's list, and are given only where an element's atoms differ by 0.05 e or more.", "A Bader charge is not an oxidation state: in a salt it's usually smaller, and in an alloy it also counts how the atoms share the space.", "Our own script averages the atoms' charges, and gives any maximum of the density on a bond between two like atoms of a non-metal or metalloid to those atoms.", "Electrons between the atoms, as in an electride, count as an atom's unless the density has a maximum there.", "The values leave out spin–orbit coupling."], "caution": "The crystal's structure or ground state is in some doubt; see the notes after the results.", "structure": {"cell": {"a": 16.762, "b": 6.779, "c": 8.345, "beta": 96.94}, "sites": [["Ca", "4e", 0, 0.113, 0.25], ["Ca", "8f", 0.0923, 0.3731, 0.9249], ["Ca", "8f", 0.2231, 0.0753, 0.3208], ["Sb", "8f", 0.1043, 0.1917, 0.5805]], "relaxed_in": "r²SCAN+rVV10", "starting_structure": "a guess, made by putting other elements into a known structure and scaling its cell"}, "values": {"mean_charges_e": {"Ca": 0.98, "Sb": -2.45}, "charges_of_unlike_sites_e": {"Ca1": 1.07, "Ca2": 1.19, "Ca3": 0.72}, "mean_basin_volumes_Å3": {"Ca": 23.8, "Sb": 58.0}}, "ground_state": {"method": "r²SCAN+rVV10", "program": "our DFT code", "energy_above_hull_meV_per_atom": 85, "magnetic_order": "ferromagnetic", "kind_of_order_is_decided_in_this_method": false}, "notes_on_the_results": {"notes": ["The remaining notes are on the crystal's structure and ground state.", "The magnetic order is undecided, since a rougher run with opposed spins, which are slight within the atomic spheres, ended near or below parallel spins and wasn't followed up. DFT often gives a metal weak moments that the real one lacks, so this one's may not be real."]}, "run_times": {"this_property": ["Our DFT code, r²SCAN+rVV10 single point with Bader charges (14 atoms, 216 k-points, spin-polarised): 93 s on 16 vCPUs (AMD EPYC)."]}}